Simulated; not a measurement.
{"material": "P4/mmm FePt(101) on P312 SrGeTeO₆(11-20)", "family": "metals on semiconductors and insulators", "design": {"substrate": "SrGeTeO6", "film": "FePt", "fit": 1}, "method": "One abrupt interface between two stoichiometric slabs in vacuum, at 0 K, with the film strained to the substrate. Indices are on the axes of each space group's standard setting. Each crystal was relaxed beforehand in r²SCAN+rVV10 in VASP. The learned potential PET-MAD ranked its faces and endings, and with D3 chose the arrangement, and but for magnetic metals and some other magnets set the film's thinning and inner displacements and each slab's far face, which DFT holds as they are. r²SCAN+rVV10 in our DFT code (PAW, 480 eV, dipole correction) relaxed up to 6 Å on each side of the interface, and the same atoms of each slab alone, for up to three pairs of endings. The values are those of the pair with the highest work of separation less the cost of its two cuts, which is the potential's less what the bare slabs gain in DFT. Band edges are those of the unstrained bulk crystals in HSE06, plus any spin–orbit shift from r²SCAN in VASP, lined up by the atoms' potentials in each slab's middle, and followed to the interface along any field there.", "check_against_measurements": {"summary": "The barriers were compared with published measurements on 249 pairs, whatever face was measured and with a pair's two barriers related by its measured gap, and were 0.45 eV off for electrons and 0.53 for holes (root mean square), with the largest misses on wide gaps. Their differences between two substrates under one metal beat predicting none, though for electrons only narrowly without the gaps of over 5 eV, but those between two metals on one substrate didn't: they were 0.44 eV off against 0.38, though 70% of those measured at 0.2 eV or more had the right sign. The works were compared with those of 62 pairs, mostly from liquid drops on ceramics or glass and then raised by 28% (the median by which the solid metals' calculated surface energies exceed their liquids' measured surface tensions), and were 0.76 J/m² too high on average, most of all on nitrides, SiC and diamond, and their differences were worse than predicting none (1.04 against 0.54 J/m²). The dipole is unchecked. Where two metals' barriers were calculated to differ by 0.65 eV or more, the measured difference was typically a third of that, so a ranking of metals is the calculation's, and may not hold in real contacts. The 25 electron barriers that were calculated at 0.6 eV or less, with 1.5 eV or more for holes, were 0.5 eV too low on average. About a fifth of the library was added after this comparison: most of its magnets, ordered alloys and semimetals, every crystal of over 24 atoms, and those with Pr, Nd or a noble gas. Eleven electron barriers with those metals, seven of them Cr's, were then 0.77 eV off, or 0.43 without Cr on BN, which was 2.2 eV too low. Three more were stopped unfinished.", "properties": {"electron barrier": {"bar": "missed, with an error in a change of substrate of 0.63 eV, against a bar of 0.40 and 1.31 for predicting no change", "least_change_taken_as_resolved": "0.65 eV"}, "hole barrier": {"bar": "missed, with an error in a change of substrate of 0.80 eV, against a bar of 0.40 and 1.71 for predicting no change", "least_change_taken_as_resolved": "0.8 eV"}}, "failed": {"a barrier's change between two metals on one substrate": "an error of 0.44 eV, against a bar of 0.40 and 0.38 for predicting no change", "work of separation": "an error in a change of 1.04 J/m², against a bar of 0.45 and 0.54 for predicting no change"}}, "known_limit": "Against measurements of liquid metals on crystals with a gap, this method's works of separation did worse than predicting no change. They are those of ideal, clean faces, and can be many times the measured ones, above all on diamond, SiC and nitrides.", "warnings": ["Nothing tests how far the two crystals would react in time, or whether this interface could be grown. Other faces, endings or oxygen contents can give very different values."], "caution": "Some of these results are doubtful; see the notes after them.", "substrate": {"formula": "SrGeTeO6", "space_group": "P312", "lattice_lengths_A": [5.067, 5.067, 5.397], "face": "(11-20)", "cells_in_the_ending": 1, "outer_planes_before_relaxing": "O₂, O at 0.4 Å, SrGeTe at 1.0 Å, O at 1.6 Å", "on_the_relaxed_bare_face": "each element's outermost atom lies at a depth of 0.0 Å for O, 1.0 Å for Sr, 1.1 Å for Ge and 1.2 Å for Te", "hse06_gap_eV": 5.25, "r2scan_rvv10_gap_without_spin_orbit_coupling_eV": 4.07, "spin_orbit_coupling_included": true, "bare_ionisation_energy_eV": 8.89, "bare_electron_affinity_eV": 3.65}, "film": {"formula": "FePt", "space_group": "P4/mmm", "lattice_lengths_A": [2.727, 2.727, 3.709], "face": "(101)", "cells_in_the_ending": 1, "outer_planes_before_relaxing": "FePt, FePt at 2.2 Å", "on_the_relaxed_bare_face": "each element's outermost atom lies at a depth of 0.0 Å for Fe and 0.4 Å for Pt", "note": "The lattice lengths are the unstrained crystal's, and the bare levels the strained film's.", "bare_work_function_eV": 4.79}, "fit": "4 cells of FePt(101) on 1 of SrGeTeO₆(11-20), with [010] along [0001], in 47.4 Å² and 120 atoms; the film is strained by −1.1% and −4.7% in the plane and +3.1% along its normal", "values": {"electron_barrier_eV": 1.64, "hole_barrier_eV": 3.6, "work_of_separation_J_per_m2": 1.8, "shortest_distance_across_A": 1.87, "interface_dipole_eV": -0.5}, "standard_errors": {}, "definitions": {"electron_barrier_eV": "The substrate's conduction edge less the Fermi level.", "hole_barrier_eV": "The Fermi level less the substrate's valence edge.", "work_of_separation_J_per_m2": "The energy to part the interface into two relaxed slabs, with the film still strained.", "shortest_distance_across_A": "The shortest distance between an atom of the substrate and one of the film.", "interface_dipole_eV": "How far joining raises the film's levels against the substrate's, from where a common vacuum level puts them."}, "search": ["the learned potential PET-MAD, with D3's dispersion, relaxed 32 placings, and has a work of separation of 2.44 J/m² for this one", "SrGeTeO₆ ends, before relaxing and in one cell of its face, in O₂, O at 0.4 Å, SrGeTe at 1.0 Å, O at 1.6 Å", "FePt ends, before relaxing and in one cell of its face, in FePt, FePt at 2.2 Å", "FePt's (101) is (111) on the fcc-like axes that are often used for it", "the potential has no spin, and was given Cr in place of Fe", "in the search, ferromagnetic FePt kept its bulk's structure throughout"], "other_endings": [], "bonding": "shortest distance across 1.87 Å (Fe–O, the film's atom first); contacts within 1.17 times their covalent radii and 0.7 Å of both atoms' shortest: Fe–O 8.4 per nm² at 1.87–1.99 Å, Pt–O 2.1 per nm² at 2.16 Å, Fe–Ge 2.1 per nm² at 2.46 Å", "structure": {"cell_A": [[5.397, 0.0, 0.0], [0.0, 8.777, 0.0], [0.0, 0.0, 46.08]], "symbols": "O O O Sr Ge Te O O O O O O Sr Ge Te O O O O O O Sr Ge Te O O O O O O Sr Ge Te O O O O O O Sr Ge Te O O O O O O Sr Ge Te O O O O O O Sr Ge Te O O O O O O Sr Ge Te O O O Fe Pt Fe Pt Fe Pt Fe Pt Fe Pt Fe Pt Fe Pt Fe Pt Fe Pt Fe Pt Fe Pt Fe Pt Fe Pt Fe Pt Fe Pt Fe Pt Fe Pt Fe Pt Fe Pt Fe Pt Fe Pt Fe Pt Fe Pt Fe Pt", "substrate_atoms": 72, "positions_from_the_learned_potential_A": [[3.79, 6.07, 6.66], [3.79, 2.66, 6.75], [4.37, 8.75, 7.5], [5.31, 4.23, 7.72], [3.19, 1.46, 7.76], [3.14, 7.31, 7.81], [1.93, 0.05, 7.8], [1.68, 2.54, 8.65], [1.73, 6.22, 8.64], [3.88, 1.66, 9.47], [3.92, 7.04, 9.52], [3.72, 4.4, 9.64], [0.23, 0.0, 9.98], [2.66, 5.84, 10.3], [2.65, 2.91, 10.28], [1.51, 4.41, 10.77], [1.62, 7.11, 11.21], [1.59, 1.64, 11.27], [3.7, 5.95, 11.88], [3.69, 2.79, 11.91], [3.77, 0.01, 12.22], [0.0, 4.39, 12.82], [2.7, 1.46, 12.82], [2.7, 7.31, 12.82], [1.62, 0.01, 13.43], [1.62, 2.71, 13.78], [1.62, 6.05, 13.8], [3.77, 1.66, 14.38], [3.77, 7.1, 14.4], [3.77, 4.4, 14.75], [0.0, 0.0, 15.36], [2.7, 5.85, 15.36], [2.7, 2.93, 15.36], [1.62, 4.4, 15.96], [1.62, 7.1, 16.31], [1.62, 1.66, 16.33], [3.77, 6.05, 16.91], [3.77, 2.71, 16.94], [3.77, 0.01, 17.29], [0.0, 4.39, 17.89], [2.7, 1.46, 17.89], [2.7, 7.31, 17.89], [1.62, 0.01, 18.5], [1.62, 2.71, 18.84], [1.62, 6.05, 18.87], [3.77, 1.66, 19.45], [3.77, 7.1, 19.47], [3.77, 4.4, 19.82], [0.0, 0.0, 20.42], [2.7, 5.85, 20.42], [2.7, 2.93, 20.42], [1.62, 4.4, 21.03], [1.67, 7.13, 21.39], [1.68, 1.6, 21.42], [3.77, 5.98, 22.02], [3.79, 2.74, 22.03], [3.91, 8.76, 22.46], [5.37, 4.36, 23.15], [2.76, 1.48, 22.95], [2.74, 7.28, 22.99], [1.74, 0.04, 23.57], [1.53, 2.57, 23.93], [1.49, 6.21, 24.04], [3.81, 1.79, 24.48], [3.74, 7.01, 24.62], [3.53, 4.43, 24.95], [5.29, 0.0, 25.01], [2.51, 5.84, 25.61], [2.54, 2.9, 25.56], [1.15, 4.4, 25.86], [0.54, 7.02, 26.83], [0.49, 1.75, 26.8], [4.71, 1.06, 39.42], [0.66, 7.64, 39.42], [4.71, 8.3, 37.15], [0.66, 1.72, 37.15], [4.71, 6.76, 34.89], [0.66, 0.18, 34.89], [4.71, 0.83, 32.62], [0.66, 7.41, 32.62], [4.71, 8.07, 30.35], [0.66, 1.48, 30.35], [4.71, 2.14, 28.09], [0.66, 8.72, 28.09], [4.71, 5.45, 39.42], [0.66, 3.26, 39.42], [4.71, 3.91, 37.15], [0.66, 6.1, 37.15], [4.71, 2.37, 34.89], [0.66, 4.56, 34.89], [4.71, 5.22, 32.62], [0.66, 3.02, 32.62], [4.71, 3.68, 30.35], [0.66, 5.87, 30.35], [4.71, 6.53, 28.09], [0.66, 4.33, 28.09], [2.01, 1.06, 39.42], [3.36, 7.64, 39.42], [2.01, 8.3, 37.15], [3.36, 1.72, 37.15], [2.01, 6.76, 34.89], [3.36, 0.18, 34.89], [2.01, 0.83, 32.62], [3.36, 7.41, 32.62], [2.01, 8.07, 30.35], [3.36, 1.48, 30.35], [2.01, 2.14, 28.09], [3.36, 8.72, 28.09], [2.01, 5.45, 39.42], [3.36, 3.26, 39.42], [2.01, 3.91, 37.15], [3.36, 6.1, 37.15], [2.01, 2.37, 34.89], [3.36, 4.56, 34.89], [2.01, 5.22, 32.62], [3.36, 3.02, 32.62], [2.01, 3.68, 30.35], [3.36, 5.87, 30.35], [2.01, 6.53, 28.09], [3.36, 4.33, 28.09]], "relaxed_positions_A": [[3.79, 6.07, 6.66], [3.79, 2.66, 6.75], [4.37, 8.75, 7.5], [5.31, 4.23, 7.72], [3.19, 1.46, 7.76], [3.14, 7.31, 7.81], [1.93, 0.05, 7.8], [1.68, 2.54, 8.65], [1.73, 6.22, 8.64], [3.88, 1.66, 9.47], [3.92, 7.04, 9.52], [3.72, 4.4, 9.64], [0.23, 0.0, 9.98], [2.66, 5.84, 10.3], [2.65, 2.91, 10.28], [1.51, 4.41, 10.77], [1.62, 7.11, 11.21], [1.59, 1.64, 11.27], [3.7, 5.95, 11.88], [3.69, 2.79, 11.91], [3.77, 0.01, 12.22], [0.0, 4.39, 12.82], [2.7, 1.46, 12.82], [2.7, 7.31, 12.82], [1.62, 0.01, 13.43], [1.62, 2.71, 13.78], [1.62, 6.05, 13.8], [3.77, 1.66, 14.38], [3.77, 7.1, 14.4], [3.77, 4.4, 14.75], [0.0, 0.0, 15.36], [2.7, 5.85, 15.36], [2.7, 2.93, 15.36], [1.62, 4.4, 15.96], [1.62, 7.1, 16.31], [1.62, 1.66, 16.33], [3.77, 6.05, 16.91], [3.77, 2.71, 16.94], [3.77, 0.01, 17.29], [0.0, 4.39, 17.89], [2.7, 1.46, 17.89], [2.7, 7.31, 17.89], [1.62, 0.01, 18.5], [1.62, 2.71, 18.84], [1.62, 6.05, 18.87], [3.77, 1.66, 19.45], [3.77, 7.1, 19.47], [3.77, 4.4, 19.82], [0.0, 0.0, 20.42], [2.7, 5.85, 20.42], [2.7, 2.93, 20.42], [1.62, 4.4, 21.03], [1.66, 7.12, 21.37], [1.67, 1.62, 21.4], [3.77, 6.0, 22.0], [3.79, 2.74, 22.01], [3.87, 8.77, 22.4], [5.38, 4.37, 23.13], [2.76, 1.48, 22.96], [2.74, 7.3, 22.96], [1.71, 0.03, 23.55], [1.54, 2.59, 23.92], [1.53, 6.19, 23.99], [3.79, 1.74, 24.48], [3.76, 7.04, 24.56], [3.62, 4.41, 24.97], [5.34, 0.0, 25.15], [2.54, 5.83, 25.54], [2.53, 2.92, 25.54], [1.25, 4.4, 25.85], [0.56, 7.23, 27.0], [0.55, 1.56, 26.95], [4.7, 1.48, 39.64], [0.65, 8.06, 39.64], [4.7, 8.72, 37.37], [0.65, 2.13, 37.37], [4.7, 7.18, 35.1], [0.65, 0.59, 35.1], [4.69, 1.26, 32.82], [0.65, 7.81, 32.89], [4.68, 8.59, 30.82], [0.65, 1.96, 30.46], [4.66, 2.11, 28.19], [0.64, 8.66, 28.62], [4.7, 5.87, 39.64], [0.65, 3.67, 39.64], [4.7, 4.33, 37.37], [0.65, 6.52, 37.37], [4.7, 2.79, 35.1], [0.65, 4.98, 35.1], [4.7, 5.64, 32.77], [0.65, 3.43, 32.88], [4.73, 4.22, 30.76], [0.65, 6.42, 30.39], [4.58, 6.43, 28.04], [0.67, 4.31, 28.55], [2.0, 1.48, 39.64], [3.35, 8.06, 39.64], [2.0, 8.72, 37.37], [3.35, 2.13, 37.37], [2.0, 7.18, 35.1], [3.35, 0.59, 35.1], [2.01, 1.26, 32.83], [3.35, 7.8, 32.9], [2.01, 8.59, 30.82], [3.35, 2.02, 30.48], [2.06, 2.07, 28.14], [3.34, 8.65, 28.6], [2.0, 5.87, 39.64], [3.35, 3.67, 39.64], [2.0, 4.33, 37.37], [3.35, 6.52, 37.37], [2.0, 2.79, 35.1], [3.35, 4.98, 35.1], [2.0, 5.64, 32.78], [3.35, 3.44, 32.88], [1.98, 4.23, 30.78], [3.34, 6.4, 30.4], [2.12, 6.45, 27.88], [3.35, 4.26, 28.58]], "largest_force_eV_per_A": 0.072}, "notes_on_the_results": {"warnings": ["The joined cell has rearranged, moving an atom of O in SrGeTeO₆ by 1.2 Å, and another search could end elsewhere.", "The crystals have begun to react or mix, and the values include that. These atoms have lost at least half of their shortest bonds to their own crystal, and are bonded to the other: 1 O of SrGeTeO₆ (from Ge to Fe) and 1 O of SrGeTeO₆ (from Te to Fe)."]}, "run_times": ["structure search with the learned potential PET-MAD and D3 (120 atoms): 357 s on 16 vCPUs (AMD EPYC).", "r²SCAN+rVV10 potentials and edges of a bulk crystal in our DFT code (9 atoms): 5 s on 16 vCPUs (AMD EPYC).", "HSE06 band edges of a bulk crystal in our DFT code (9 atoms): 10 s on 16 vCPUs (AMD EPYC).", "r²SCAN+rVV10 relaxation of a slab in our DFT code, 4 runs (48 to 120 atoms): 125 to 2,735 s each on 16 vCPUs (AMD EPYC, Intel Xeon).", "r²SCAN+rVV10 single point of a slab in our DFT code (120 atoms): 535 s on 60 vCPUs (Intel Xeon).", "r²SCAN+rVV10 single point of a slab in our DFT code, 2 runs (48 to 72 atoms): 89 to 138 s each on 16 vCPUs (Intel Xeon)."]}